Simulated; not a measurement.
{"property": "local vibrational modes of a defect", "host": "zinc-blende GaAs", "formula": "GaAs", "defect": "O on a site of As paired with a vacancy of Ga", "symbol": "O_As–v_Ga", "charge": "0", "space_group_of_the_host": "F-43m", "series": ["Local modes of O on a site of As paired with another defect, in zinc-blende GaAs", "Local modes of O_As–v_Ga in zinc-blende GaAs, by charge", "Local modes of O_As–v_Ga(0) across hosts"], "method": "Every value is calculated by DFT, and not measured, in the plane-wave PAW program VASP 6.6.1, and is in the meta-GGA r²SCAN unless it's under another method's name. The cell has 64 sites, on the lattice of r²SCAN in our DFT code, with a shifted 2×2×2 k-mesh, a cutoff of 500 eV and the PAW files As_GW, Ga_d_GW and O_GW_new. Each run began with a rough one in PBEsol. The form and spin that it starts from were the lowest at this charge in HSE06, in a search of many sites, shapes and spins in our DFT code, on an earlier build, in which this charge is stable for some Fermi levels. That leaves out states whose carrier spreads into the host's bands. Such a search misses a lower form in about 4% of cases. r²SCAN relaxed that start, and moved the light atom (O#1) by ±0.02 Å along three axes. The other force constants began as the perfect supercell's in r²SCAN, with guessed springs for new bonds. Those that a local mode needs were then calculated, by further moves along it, until at least 95% of it lay along calculated moves. That analysis is by our own code. To compare methods, r²SCAN, the screened hybrid HSE06 and the GGAs PBEsol and RPBE were each set to relax the defect in a cell of 64 sites with one k-point, and to move it there along the highest of those modes, up to three (only the highest of a degenerate set), allowing for a small change in their shape. All keep that one lattice. Each method's own would change its values. There is no dispersion term, spin–orbit coupling, temperature or zero-point expansion of the lattice.", "lab_check": "For modes of heavier atoms, r²SCAN passed a check against 45 measured lines in semiconductors, with none in an oxide. It found no mode for one. Its harmonic values of the rest were 2.0% off on average and 9% at worst, and its changes between defects in one host were 8% off, with the right sign in 269 of the 270 that were over 3%. HSE06 was about 2% off, and PBEsol and RPBE 3 to 4% too low. Over both H and heavier atoms, 45 isotope shifts were 4.6% off. Most of the measured lines were read in abstracts, reviews and tables, and no mode in a gap of the host's bands was among them.", "known_error": "No larger cell was tried in this host. In silicon, a cell of this size with this k-mesh mostly gave wavenumbers up to 3% lower than one of 216 sites, and another structure for H beside Pt or Ag. Harder PAW files at 950 eV changed 115 defects' modes by 0.5% on average and 7% at most. Moving every atom changed three defects' by at most 0.2%. A mode near a band's edge can count as local in one cell and not in another, and one can be missed if it's weakly localised, above all in a gap, or if it lies mostly on a displaced neighbour. Under 1,000 cm⁻¹ HSE06's values, which come from its forces, are now and then rough. ", "definitions": "A local mode here lies outside the perfect crystal's phonon bands (over 1% above their top, or in a gap and 2.5% clear of them), and has at least 30% of its kinetic energy on the light atoms and their neighbours. The defect's other atoms may have modes of their own, which are given apart, and only where they were calculated and lie over 2% above the bands. The point group is that of the atoms within about 3 Å of the defect, to 0.05 Å. Modes that it makes degenerate are given as one, at their mean, since the cell's shape and its k-points can split them, and can lower the point group too. Wavenumbers are harmonic unless they're called anharmonic, and are for each element's commonest isotope. Whether a mode shows in infrared absorption or Raman scattering isn't calculated. A light atom's force constants and own wavenumbers are with every other atom held, along its three principal axes, and aren't lines of a spectrum. Its quartiles are those of the wavenumbers among which its kinetic energy along that axis is shared once all atoms move. Inside the host's bands these are rough, since they rest mostly on the perfect crystal's force constants, and are no sharp lines. A small v is a vacancy.", "notes": ["In r²SCAN an empty level lies only 0.17 eV above a filled one of the same spin, which can soften its modes too much.", "At this structure r²SCAN puts a net spin of 0 μB lower, by 0.04 eV, so this may not be its lowest state."], "structure_in_r²SCAN": {"shape": "One O lies 0.60 Å from a 4-fold site of As, with 3 Ga at 2.01 Å. A 4-fold site of Ga is empty, 3.05 Å from the O.", "point_group": "C3v", "atoms_Å": {"O#1": "0.000 0.000 0.000", "Ga#2": "0.958 -0.958 1.478", "Ga#3": "-1.479 -0.957 -0.958", "Ga#4": "0.958 1.479 -0.959"}, "largest_force_left_eV/Å": 0.007}, "electrons_in_r²SCAN": {"net_spin_μB": 2, "least_gap_within_one_spin_at_the_k_point_eV": 0.17, "energies_of_other_net_spins_above_it_unrelaxed_with_64_sites_and_one_k_point_eV": {"0 μB, with every electron paired (opposed spins weren't tried, and may lie lower)": -0.04, "4 μB": 1.59}}, "top_of_the_host's_phonon_bands_in_r²SCAN": "285 cm⁻¹, from the force constants of a perfect cell of 216 sites. Those lack the long-range field of the longest longitudinal optical waves, which may lie higher, or in a gap. Without that field a gap among the optical bands can also close, and a mode in it then isn't listed.", "local_modes": [{"r²SCAN_wavenumber_cm⁻¹": 413, "degeneracy": 2, "split_in_this_cell_into_cm⁻¹": [414, 413], "lies": "45% above the host's phonon bands", "shares_of_its_kinetic_energy": {"O#1": 0.92, "Ga#2": 0.02, "Ga#3": 0.02, "Ga#4": 0.02}, "isotopes_in_r²SCAN": [{"change": "¹⁸O in place of ¹⁶O at O#1", "wavenumber_cm⁻¹": 391, "shift_cm⁻¹": -21.8}], "by_method_with_64_sites_and_one_k_point_cm⁻¹": {"r²SCAN": 414, "HSE06": 410, "PBEsol": 404, "RPBE": 401}, "methods'_range_as_%_of_their_mean": 3.3}], "light_atoms_in_r²SCAN": [{"atom": "O#1", "neighbours_Å": {"Ga#2": 2.005, "Ga#3": 2.006, "Ga#4": 2.006}, "principal_axes": [{"axis": "-0.52 0.29 -0.81", "force_constant_eV/Å²": 9.4, "own_wavenumber_cm⁻¹": 400, "quartiles_cm⁻¹": [410, 410, 410]}, {"axis": "0.63 0.76 -0.13", "force_constant_eV/Å²": 9.35, "own_wavenumber_cm⁻¹": 399, "quartiles_cm⁻¹": [410, 410, 410]}, {"axis": "0.58 -0.58 -0.58", "force_constant_eV/Å²": 3.92, "own_wavenumber_cm⁻¹": 258, "quartiles_cm⁻¹": [230, 290, 290]}]}], "bonds_by_method_with_64_sites_and_one_k_point_Å": {"mean from O#1 to Ga#2, Ga#3 and Ga#4": {"r²SCAN": 2.006, "HSE06": 2.001, "PBEsol": 2.001, "RPBE": 2.02}}, "host_crystal": {"primitive_cell_Å": ["2.8340 -2.8341 0.0000", "-2.8340 0.0000 -2.8340", "2.8340 2.8341 0.0000"], "supercell_matrices": {"64 sites": [[2, 4, 2], [2, 0, 2], [2, 0, -2]]}}, "run_times": ["r²SCAN relaxation, force constants and local modes, in VASP, in the small cell, on a 2×2×2 k-mesh (63 atoms): 9,176 s on 32 vCPUs (AMD EPYC).", "r²SCAN relaxation and displacements, in VASP, in the small cell (63 atoms): 1,324 s on 32 vCPUs (AMD EPYC).", "HSE06 relaxation and displacements, in VASP, in the small cell (63 atoms): 3,535 s on 32 vCPUs (Intel Xeon).", "PBEsol relaxation and displacements, in VASP, in the small cell (63 atoms): 337 s on 32 vCPUs (AMD EPYC).", "RPBE relaxation and displacements, in VASP, in the small cell (63 atoms): 436 s on 32 vCPUs (Intel Xeon).", "r²SCAN single point at another spin, in VASP, in the small cell (63 atoms): 126 s on 16 vCPUs (AMD EPYC).", "r²SCAN single point at another spin, in VASP, in the small cell (63 atoms): 127 s on 32 vCPUs (AMD EPYC)."]}